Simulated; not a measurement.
{"series": "A film of polar (Pca2₁) Hf₀.₅Zr₀.₅O₂ (001), 8 cation planes thick, at the polar bulk's lattice, between two like electrodes, polarised upwards, with one O vacancy between cation planes 6 and 7, on a site that is fourfold in the bulk", "what_changes": "both electrodes", "about": "These values are gathered from the members' own records, and the series may have further members that aren't given here. A pair of members is compared in the methods that have both. The methods disagree on it if two put it in opposite orders, each by more than any stated margin, and it's otherwise too close to tell if one is within that margin. Signs are counted likewise. A percentage is null where the mean size is within the margin. Agreement between methods doesn't show that they're right.", "quantities": [{"quantity": "the energy to make the defect, in eV, against half of O₂", "methods_and_checks": ["Each is a shorted, periodic stack at 0 K, relaxed in r²SCAN+rVV10 in VASP from one domain, with interfaces that the learned potential PET-MAD proposed. The other methods are single points on that structure. The electrodes are strained onto the film, by amounts and in cells that can differ between members. An alloy is one ordered arrangement. A stack with an electrode of pure Fe, Co or Ni has collinear spin, and any other has no spin, even if it's magnetic. A defect can trade electrons with the electrodes, and a charged one is then a sheet of charge, which can cost more than a dilute one would. These energies have no measured values to be checked against. Faces of nearly the same energy can have very different barriers, and the search can miss a lower one. Between HfO₂, Hf₀.₅Zr₀.₅O₂ and ZrO₂ on one electrode, beyond the usual shift between those films, 30% of the barriers differed by over 0.25 eV (14% of their mean), and the worst by 2.5 eV, which can reverse the change on switching. So such a difference may come from the face that was found, and not from the film or electrode."], "members": [{"member": "Mo(110)", "note": "There is one in 79 Å², and the emptied site is 13.9 Å above the bottom cation plane. Its cell has 79 Å², with an electrode strained by up to 3%.", "r²SCAN+rVV10": 6.29, "PBEsol": 5.78, "LDA": 6.26, "RPBE": 5.21}, {"member": "Ti-ended TiN(111)", "note": "There is one in 79 Å², and the emptied site is 13.9 Å above the bottom cation plane. Its cell has 79 Å², with an electrode strained by up to 1%.", "r²SCAN+rVV10": 6.17, "PBEsol": 5.8, "LDA": 6.34, "RPBE": 5.13}], "agreement": {"margin": 0.05, "all methods": {"on_each_member's_sign": {"agree": 2, "disagree": 0}, "on_each_pair's_order": {"agree": 0, "disagree": 1}}, "PBEsol against r²SCAN+rVV10": {"on_each_member's_sign": {"agree": 2, "disagree": 0}, "on_each_pair's_order": {"agree": 0, "disagree": 0, "too_close_to_tell": 1}, "mean_difference": -0.44, "mean_absolute_difference_as_percent_of_the_mean_size": 7.1, "mean_absolute_difference_in_changes_between_members_as_percent_of_their_mean_size": 116.7}, "LDA against r²SCAN+rVV10": {"on_each_member's_sign": {"agree": 2, "disagree": 0}, "on_each_pair's_order": {"agree": 0, "disagree": 1}, "mean_difference": 0.07, "mean_absolute_difference_as_percent_of_the_mean_size": 1.6, "mean_absolute_difference_in_changes_between_members_as_percent_of_their_mean_size": 166.7}, "RPBE against r²SCAN+rVV10": {"on_each_member's_sign": {"agree": 2, "disagree": 0}, "on_each_pair's_order": {"agree": 1, "disagree": 0}, "mean_difference": -1.06, "mean_absolute_difference_as_percent_of_the_mean_size": 17.0, "mean_absolute_difference_in_changes_between_members_as_percent_of_their_mean_size": 33.3}}}]}